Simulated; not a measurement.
{"property": "nucleation of a metal on a surface: a small cluster, flat against heaped", "metal": "Mn", "atoms": 4, "substrate": "bare WC(0001), ending in W", "series": ["Mn clusters on bare WC(0001), ending in W, by the number of atoms", "Clusters of 4 atoms on bare WC(0001), ending in W, by the metal", "Clusters of 4 Mn atoms, by the substrate"], "slab": "The slab was cut from the bulk crystal, with 7 atomic layers, and W outermost on both sides. The lowest 3 are held at the bulk's places. Its cell has 84 atoms.", "method": "Plane-wave PAW DFT, with a dipole correction, a 3×3 k-mesh and 0.15 eV of Gaussian smearing, from which the energies are extrapolated to none. r²SCAN+rVV10 (cutoff 510 eV) chose the structures. RPBE (420 eV) and PBEsol (420 eV) relaxed those again wherever they give a value, with no wider search. All are on r²SCAN+rVV10's lattice. In the DFT code each final energy had a search for lower electronic states with collinear spins, which doesn't try every magnetic order. There is no spin–orbit, zero-point or thermal term, and no vibrations were calculated. The free atom is in each method's lowest state, which needn't be the real atom's.", "search": "The learned potentials PET-MAD-S v1.6.0 and PET-OMat-S v1.0.0 (with D3) and a third one relaxed 450 random, grown and altered starts, and any that split or came within 4.3 Å of its periodic image was dropped. r²SCAN+rVV10 at 450 eV on a 2×2 k-mesh shifted off Γ began to relax 20 of their low structures, and went on with 6, of which 2 had the full settings. A potential also chose some of the relaxations' steps, but every structure here ends on DFT's own forces (at most 0.06 eV/Å, or 0.08 in the other relaxed methods).", "definitions": "A cluster is heaped if an atom sits on top of others, or stands over 1.2 Å above one and clearly further from the slab, so an upright one counts. Any other is called flat, and can be tilted, puckered or even three-dimensional. Either may be a saddle. One under which a bond of the slab has parted counts apart, as reacted. Reactions, alloying and defects weren't searched for. But for their difference, the energies are of the lower of flat and heaped, and a positive binding is a gain.", "known_errors": "This method missed our own marks against measurements. In r²SCAN+rVV10, dimers' binding on metals had a median error of 47% (0.09 eV; always guessing the measured median gives 34%), too strong in 6 of 14, with the right sign in 10 of 11 changes over 0.1 eV. Lone atoms' binding, nearly all on metals, had a median error of 26% (0.53 eV; always guessing the measured median gives 15%), too strong in 21 of 26, with the right sign in 48 of 62 changes over 0.1 eV. Whether the flat cluster of six is the lower gave the observed wetting in 50 of 59 pairs, and wrongly said 'wets' in 9 and 'does not wet' in 0, while guessing that metals alone are wetted gets 50. No nitride, silica or passivated face was among these. A search of twice the effort from another seed, on 25 random pairs of this sort, ended over 0.1 eV lower for 8 of 129 structures and as much higher for 1 (by at most 1.2 eV, or 11% of that one's binding against free atoms). It found 6 forms that the first hadn't, and missed 3. With a denser mesh (and a metal one layer thicker) or a wider sheet, the binding per atom of 12 clusters of four against free atoms moved by at most 0.09 eV (2%). Heaped less flat moved by at most 0.11 eV (10% of its mean size), but for one case whose new search missed the lowest heap, by 2.0 eV.", "energies_eV": {"heaped less flat, for the whole cluster (positive if flat is lower)": {"r²SCAN+rVV10": 1.16, "RPBE": 0.92, "PBEsol": 1.17}, "binding per atom, against lone adatoms": {"r²SCAN+rVV10": 0.28, "RPBE": 0.31, "PBEsol": 0.33}, "binding of the last atom, against a lone adatom": {"r²SCAN+rVV10": 0.28, "RPBE": 0.26, "PBEsol": 0.33}, "binding per atom, against free atoms": {"r²SCAN+rVV10": 3.34, "RPBE": 2.87, "PBEsol": 3.83}, "binding against two clusters, of 2 and 2 atoms": {"r²SCAN+rVV10": 0.8, "RPBE": 0.87, "PBEsol": 0.91}}, "agreement_on_the_sign": {"heaped less flat, for the whole cluster (positive if flat is lower)": "all 3 methods agree", "binding per atom, against lone adatoms": "all 3 methods agree"}, "structures_in_r²SCAN+rVV10": {"surface_cell_ang": [[10.07, 0.0], [-5.04, 8.72]], "flat": {"shape": "planar", "raised_atoms": 0, "distances_between_neighbours_ang": [2.72, 2.72, 2.72, 2.99, 3.0], "each_atom's_nearest_in_the_slab_ang": ["W 2.69, W 2.69, W 2.81", "W 2.70, W 2.71, W 2.86", "W 2.68, W 2.69, W 2.70", "W 2.70, W 2.71, W 2.87"], "heights_over_the_clean_slab's_highest_atom_but_H_ang": [2.17, 2.2, 2.11, 2.2], "largest_move_of_a_slab_atom_but_H_ang": 0.06, "bader_charge_e": 0.63, "atoms'_Hirshfeld_moments_muB": [4.1, 4.2, 4.3, 4.2], "moment_of_the_cell_muB": 16.1, "work_function_eV": 3.73, "binding_within_the_cluster_lifted_off_and_frozen_eV": 3.29, "binding_of_that_frozen_cluster_to_the_slab_eV": 10.07, "distance_to_its_periodic_image_ang": 5.0, "atoms_from_its_middle_ang": ["Mn 1.21 -2.11 0.00", "Mn -1.14 -0.75 0.03", "Mn -1.28 2.25 -0.06", "Mn 1.21 0.61 0.03"], "nearest_slab_atoms_ang": ["W -0.38 3.66 -2.16", "W -0.43 -2.23 -2.13", "W -0.43 0.73 -2.11", "W 2.14 -0.74 -2.13", "W -2.98 2.15 -2.16", "W 2.12 -3.67 -2.16", "W -2.97 -0.72 -2.17", "W 2.11 2.21 -2.17"]}, "heaped": {"shape": "three-dimensional", "raised_atoms": 1, "distances_between_neighbours_ang": [2.64, 2.64, 2.64, 2.85, 2.85, 2.85], "each_atom's_nearest_in_the_slab_ang": ["W 2.72, W 2.73, W 2.80", "W 2.72, W 2.73, W 2.80", "W 4.54", "W 2.72, W 2.73, W 2.80"], "heights_over_the_clean_slab's_highest_atom_but_H_ang": [2.19, 2.19, 4.25, 2.19], "largest_move_of_a_slab_atom_but_H_ang": 0.06, "bader_charge_e": 0.49, "atoms'_Hirshfeld_moments_muB": [4.3, 4.3, -4.2, 4.3], "moment_of_the_cell_muB": 8.9, "work_function_eV": 3.48, "binding_within_the_cluster_lifted_off_and_frozen_eV": 4.19, "binding_of_that_frozen_cluster_to_the_slab_eV": 8.01, "distance_to_its_periodic_image_ang": 7.7, "atoms_from_its_middle_ang": ["Mn -1.65 0.00 -0.52", "Mn 0.82 1.42 -0.52", "Mn 0.00 0.00 1.55", "Mn 0.82 -1.43 -0.52"], "nearest_slab_atoms_ang": ["W -0.86 1.49 -2.66", "W 1.72 0.00 -2.66", "W -0.86 -1.49 -2.66", "W 1.70 2.93 -2.71", "W -3.39 0.00 -2.71", "W 1.70 -2.94 -2.71"]}}, "lone_adatom": {"binding_against_the_free_atom_eV": {"r²SCAN+rVV10": 3.06, "RPBE": 2.56, "PBEsol": 3.49}, "in_r²SCAN+rVV10": {"each_atom's_nearest_in_the_slab_ang": ["W 2.58, W 2.59"], "heights_over_the_clean_slab's_highest_atom_but_H_ang": [2.08], "largest_move_of_a_slab_atom_but_H_ang": 0.06, "bader_charge_e": 0.28, "atoms'_Hirshfeld_moments_muB": [4.2], "moment_of_the_cell_muB": 3.9, "work_function_eV": 4.15}}, "free_atom's_unpaired_electrons": {"r²SCAN+rVV10": 5.0, "RPBE": 5.0, "PBEsol": 5.0}, "clean_slab_in_r²SCAN+rVV10": {"work_function_eV": 5.18}, "other_runs": "Those of the lone adatom, the clean slab and the other references are in this pair's record of two atoms, and each smaller cluster's in its own.", "run_times": ["relaxations with a learned potential, and not DFT, 5 runs (88 atoms): 1 to 30 s each on one shared H100.", "search for a cluster's structures on the learned potential PET-MAD-S v1.6.0 (88 atoms): 523 s on 8 vCPUs (AMD EPYC).", "search for a cluster's structures on the learned potential PET-OMat-S v1.0.0 (88 atoms): 339 s on 8 vCPUs (Intel Xeon).", "r²SCAN+rVV10 points of a first look at a cluster, in the DFT code, 8 runs (88 atoms): 15 to 25 s each on one H100.", "r²SCAN+rVV10 points of a first look at a cluster (first steps chosen on PET-MAD-S v1.6.0, corrected to them), in the DFT code, 4 runs (88 atoms): 23 to 39 s each on one H100.", "r²SCAN+rVV10 points of a first look at a cluster (first steps chosen on PET-OMat-S v1.0.0, corrected to them), in the DFT code, 8 runs (88 atoms): 20 to 29 s each on one H100.", "r²SCAN+rVV10 points that relax a cluster, in the DFT code, 2 runs (88 atoms): 12 s each on one H100.", "r²SCAN+rVV10 points that relax a cluster (first steps chosen on PET-OMat-S v1.0.0, corrected to them), in the DFT code, 3 runs (88 atoms): 22 to 44 s each on one H100.", "r²SCAN+rVV10 points that relax a cluster (first steps chosen on PET-MAD-S v1.6.0, corrected to them), in the DFT code (88 atoms): 26 s on one H100.", "r²SCAN+rVV10 points that relax a cluster, with the search for lower states, in the DFT code (88 atoms): 50 s on one H100.", "r²SCAN+rVV10 points that relax a cluster, with the search for lower states (first steps chosen on PET-MAD-S v1.6.0, corrected to them), in the DFT code (88 atoms): 55 s on one H100.", "RPBE points that relax a cluster, with the search for lower states, in the DFT code (88 atoms): 29 s on one H100.", "PBEsol points that relax a cluster, with the search for lower states, in the DFT code (88 atoms): 43 s on one H100.", "r²SCAN+rVV10 single points of a cluster lifted off its slab, with the search for lower states, in the DFT code, 2 runs (4 atoms): 13 to 16 s each on one H100.", "RPBE points that relax a cluster, with the search for lower states (first steps chosen on PET-MAD-S v1.6.0, corrected to them), in the DFT code (88 atoms): 72 s on one H100.", "PBEsol points that relax a cluster, with the search for lower states (first steps chosen on PET-MAD-S v1.6.0, corrected to them), in the DFT code (88 atoms): 58 s on one H100."]}